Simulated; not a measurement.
{"material": "R-3 Ba₂BiSbO₆(11-20) on Pa-3 PtAs₂(110)", "family": "junctions of semiconductors and insulators", "design": {"substrate": "PtAs2", "film": "Ba2BiSbO6", "fit": 1}, "method": "One abrupt interface between two stoichiometric slabs in vacuum, at 0 K, with the film strained to the substrate. Indices are on the axes of each space group's standard setting. Each crystal was relaxed beforehand in r²SCAN+rVV10 in VASP. The learned potential PET-MAD ranked its faces and endings, and with D3 chose the arrangement, and but for magnetic metals and some other magnets set the film's thinning and inner displacements and each slab's far face, which DFT holds as they are. r²SCAN+rVV10 in our DFT code (PAW, 480 eV, dipole correction) relaxed up to 6 Å on each side of the interface, and the same atoms of each slab alone, for up to three pairs of endings. The values are those of the pair with the highest work of separation less the cost of its two cuts, which is the potential's. Band edges are those of the unstrained bulk crystals in HSE06, plus any spin–orbit shift, lined up by the atoms' potentials in each slab's middle, and followed to the interface along any field there. The spin–orbit shifts of Ba₂BiSbO₆ are HSE06's own, on that build. They're how far the whole zone's edges move, against the mean potential, when the coupling is turned on. The spin–orbit shifts of PtAs₂ are from r²SCAN in VASP.", "check_against_measurements": {"summary": "The valence offsets were compared with published measurements on 103 pairs, whatever face was measured, and the conduction offsets on 40, many of them derived from measured gaps. They were 0.91 and 0.93 eV off (root mean square). Half of the valence offsets were within 0.38 eV, but 19 missed by over 1 eV, and the worst by 3.9 eV. Sorted afterwards, those with a face that is said to be made neutral by a partly filled plane, or with a warning of a field, did no better than predicting no change, and those with a gap of over 6 eV were about 1.2 eV off. The work and the dipole are unchecked. About a fifth of the library was added after this comparison: most of its magnets, ordered alloys and semimetals, every crystal of over 24 atoms, and those with Pr, Nd or a noble gas.", "properties": {"valence offset": {"bar": "missed, with a mean error in a change of 0.92 eV, against a bar of 0.35 and 1.76 for predicting no change", "least_change_taken_as_resolved": "0.95 eV"}, "conduction offset": {"bar": "missed, with a mean error in a change of 0.70 eV, against a bar of 0.35 and 1.42 for predicting no change", "least_change_taken_as_resolved": "0.95 eV"}}}, "warnings": ["Nothing tests how far the two crystals would react in time, or whether this interface could be grown. Other faces, endings or oxygen contents can give very different values."], "caution": "Some of these results are doubtful; see the notes after them.", "substrate": {"formula": "PtAs2", "space_group": "Pa-3", "lattice_lengths_A": [5.996, 5.996, 5.996], "face": "(110)", "cells_in_the_ending": 1, "outer_planes_before_relaxing": "As, Pt₂As₂ at 1.0 Å, As₂ at 2.0 Å (the cut goes through a plane of As₂, and leaves it partly filled, with As)", "on_the_relaxed_bare_face": "each element's outermost atom lies at a depth of 0.0 Å for As and 1.1 Å for Pt", "hse06_gap_eV": 0.64, "r2scan_rvv10_gap_without_spin_orbit_coupling_eV": 0.44, "spin_orbit_coupling_included": true, "bare_ionisation_energy_eV": 5.23, "bare_electron_affinity_eV": 4.59}, "film": {"formula": "Ba2BiSbO6", "space_group": "R-3", "lattice_lengths_A": [6.066, 6.066, 14.669], "face": "(11-20)", "cells_in_the_ending": 1, "outer_planes_before_relaxing": "O₂, Ba₂BiSbO at 1.4 Å, O at 1.8 Å, O₃ at 2.9 Å (the cut goes through a plane of O₄, and leaves it partly filled, with O₂)", "on_the_relaxed_bare_face": "each element's outermost atom lies at a depth of 0.0 Å for O, 0.9 Å for Bi, 1.0 Å for Ba and 1.3 Å for Sb", "note": "The lattice lengths are the unstrained crystal's, and the bare levels the strained film's.", "hse06_gap_eV": 2.59, "r2scan_rvv10_gap_without_spin_orbit_coupling_eV": 2.34, "spin_orbit_coupling_included": true, "bare_ionisation_energy_eV": 5.66, "bare_electron_affinity_eV": 3.07}, "fit": "1 cell of Ba₂BiSbO₆(11-20) on 1 of PtAs₂(110), with [1-10-1] along [001], in 50.8 Å² and 126 atoms; the film is strained by +0.1% and −1.2% in the plane and +0.6% along its normal", "values": {"valence_offset_eV": -0.98, "conduction_offset_eV": 0.97, "work_of_separation_J_per_m2": 1.04, "shortest_distance_across_A": 1.79, "interface_dipole_eV": -0.55, "alignment": "straddling (type I), with the lower conduction edge in PtAs₂ and the higher valence edge in PtAs₂"}, "standard_errors": {}, "definitions": {"valence_offset_eV": "The film's valence edge less the substrate's.", "conduction_offset_eV": "The film's conduction edge less the substrate's.", "work_of_separation_J_per_m2": "The energy to part the interface into two relaxed slabs, with the film still strained.", "shortest_distance_across_A": "The shortest distance between an atom of the substrate and one of the film.", "interface_dipole_eV": "How far joining raises the film's levels against the substrate's, from where a common vacuum level puts them."}, "search": ["the learned potential PET-MAD, with D3's dispersion, relaxed 64 placings of 2 pairs of endings, and has a work of separation of 1.21 J/m² for this one", "PtAs₂ ends, before relaxing and in one cell of its face, in As, Pt₂As₂ at 1.0 Å, As₂ at 2.0 Å (the cut goes through a plane of As₂, and leaves it partly filled, with As)", "Ba₂BiSbO₆ ends, before relaxing and in one cell of its face, in O₂, Ba₂BiSbO at 1.4 Å, O at 1.8 Å, O₃ at 2.9 Å (the cut goes through a plane of O₄, and leaves it partly filled, with O₂)"], "other_endings": ["in the same DFT with Ba₂BiSbO₆ ending in O₂, Ba₂BiSbO at 1.7 Å, O at 2.1 Å (the cut goes through a plane of O₃, and leaves it partly filled, with O₂), which ranks 0.04 J/m² behind: valence offset −1.05 eV, conduction offset +0.90 eV, dipole −0.54 eV and work of separation 1.05 J/m², with a bare ionisation energy of 5.74 eV for Ba₂BiSbO₆ and O–As nearest across (its joined cell's furthest atom, of As, moved 0.94 Å; less sure, for next to no gap in the joined cell and states deep in a bare slab's gap)"], "bonding": "shortest distance across 1.79 Å (O–As, the film's atom first); contacts within 1.17 times their covalent radii and 0.7 Å of both atoms' shortest: O–As 2.0 per nm² at 1.79 Å, O–Pt 2.0 per nm² at 2.16 Å, Sb–As 2.0 per nm² at 2.69 Å, Bi–Pt 2.0 per nm² at 3.00 Å", "structure": {"cell_A": [[5.996, 0.0, 0.0], [0.0, 8.479, 0.0], [0.0, 0.0, 56.0]], "symbols": "As Pt Pt As As As As Pt Pt As As As As Pt Pt As As As As Pt Pt As As As As Pt Pt As As As As Pt Pt As As As As Pt Pt As As As As Pt Pt As As As As Pt Pt As As As As Pt Pt As As As As Pt Pt As As As O O O Ba Ba Bi Sb O O O O O O Ba Ba Bi Sb O O O O O O Ba Ba Bi Sb O O O O O O Ba Ba Bi Sb O O O O O O Ba Ba Bi Sb O O O O O O Ba Ba Bi Sb O O O", "substrate_atoms": 66, "positions_from_the_learned_potential_A": [[3.77, 0.87, 7.28], [0.06, 4.23, 8.41], [5.86, 0.21, 8.38], [2.27, 5.17, 8.09], [3.79, 3.2, 8.33], [2.26, 0.06, 9.09], [5.27, 6.43, 9.2], [2.99, 2.12, 10.46], [3.0, 6.35, 10.25], [5.27, 1.18, 10.47], [0.74, 3.08, 10.38], [0.68, 6.37, 11.24], [3.68, 4.28, 11.49], [6.0, 8.45, 12.49], [5.99, 4.26, 12.46], [2.3, 0.93, 12.51], [3.69, 7.46, 12.44], [2.3, 4.24, 13.46], [5.3, 2.12, 13.61], [3.0, 6.36, 14.59], [3.0, 2.12, 14.59], [5.3, 5.37, 14.59], [0.7, 7.35, 14.59], [0.7, 2.12, 15.58], [3.7, 0.0, 15.73], [0.0, 4.24, 16.71], [0.0, 0.0, 16.71], [2.3, 5.23, 16.71], [3.7, 3.25, 16.71], [2.3, 0.0, 17.7], [5.3, 6.36, 17.85], [3.0, 2.12, 18.83], [3.0, 6.36, 18.83], [5.3, 1.13, 18.83], [0.7, 3.11, 18.83], [0.7, 6.36, 19.82], [3.7, 4.24, 19.97], [0.0, 0.0, 20.95], [0.0, 4.24, 20.95], [2.3, 0.99, 20.95], [3.7, 7.49, 20.95], [2.3, 4.24, 21.94], [5.3, 2.12, 22.09], [3.0, 6.36, 23.07], [3.0, 2.12, 23.07], [5.3, 5.37, 23.07], [0.7, 7.35, 23.07], [0.7, 2.12, 24.06], [3.7, 0.0, 24.21], [5.99, 4.27, 25.18], [5.99, 8.47, 25.21], [2.31, 5.25, 25.22], [3.7, 3.29, 25.15], [2.3, 8.43, 26.16], [5.33, 6.35, 26.42], [2.99, 2.12, 27.19], [2.99, 6.33, 27.43], [5.27, 1.14, 27.31], [0.69, 3.08, 27.2], [0.71, 6.2, 28.46], [3.76, 4.18, 28.48], [5.99, 8.39, 29.39], [0.05, 3.94, 29.36], [2.13, 1.06, 29.25], [3.73, 7.69, 29.49], [2.25, 3.33, 30.21], [1.78, 3.38, 48.72], [5.38, 7.57, 48.67], [3.79, 1.11, 47.53], [0.72, 1.26, 47.74], [0.73, 5.46, 47.64], [3.62, 3.37, 47.84], [3.94, 7.62, 47.43], [3.78, 5.63, 47.37], [2.08, 7.65, 46.84], [5.77, 3.21, 46.09], [4.96, 7.68, 45.77], [2.68, 3.3, 45.86], [1.05, 5.37, 44.85], [4.02, 5.4, 44.59], [4.05, 1.41, 44.6], [1.01, 7.59, 44.58], [1.05, 3.39, 44.63], [1.11, 1.42, 44.34], [5.54, 3.58, 43.32], [2.77, 7.36, 43.07], [2.35, 3.58, 43.09], [5.58, 7.37, 42.84], [4.08, 1.07, 41.87], [1.06, 1.22, 41.55], [1.07, 5.48, 41.55], [4.06, 3.35, 41.55], [4.06, 7.59, 41.55], [4.04, 5.63, 41.23], [2.55, 7.81, 40.27], [5.77, 3.12, 40.02], [5.35, 7.82, 40.04], [2.58, 3.13, 39.79], [1.08, 5.31, 38.82], [4.05, 5.46, 38.5], [4.07, 1.24, 38.5], [1.06, 7.59, 38.5], [1.06, 3.35, 38.5], [1.04, 1.39, 38.18], [5.54, 3.58, 37.22], [2.77, 7.36, 36.97], [2.35, 3.58, 36.99], [5.58, 7.37, 36.74], [4.08, 1.01, 35.63], [1.08, 1.07, 35.42], [1.08, 5.5, 35.45], [4.07, 3.31, 35.54], [4.07, 7.52, 35.42], [4.08, 5.55, 35.24], [2.55, 7.64, 34.1], [5.9, 3.2, 34.13], [5.39, 7.66, 33.88], [2.74, 3.24, 33.62], [1.1, 5.3, 32.68], [4.14, 5.35, 32.57], [4.12, 1.17, 32.47], [1.1, 7.55, 32.17], [1.06, 3.31, 32.57], [1.17, 1.31, 32.53], [5.44, 3.37, 31.35], [3.2, 7.25, 31.13]], "relaxed_positions_A": [[3.77, 0.87, 7.28], [0.06, 4.23, 8.41], [5.86, 0.21, 8.38], [2.27, 5.17, 8.09], [3.79, 3.2, 8.33], [2.26, 0.06, 9.09], [5.27, 6.43, 9.2], [2.99, 2.12, 10.46], [3.0, 6.35, 10.25], [5.27, 1.18, 10.47], [0.74, 3.08, 10.38], [0.68, 6.37, 11.24], [3.68, 4.28, 11.49], [6.0, 8.45, 12.49], [5.99, 4.26, 12.46], [2.3, 0.93, 12.51], [3.69, 7.46, 12.44], [2.3, 4.24, 13.46], [5.3, 2.12, 13.61], [3.0, 6.36, 14.59], [3.0, 2.12, 14.59], [5.3, 5.37, 14.59], [0.7, 7.35, 14.59], [0.7, 2.12, 15.58], [3.7, 0.0, 15.73], [0.0, 4.24, 16.71], [0.0, 0.0, 16.71], [2.3, 5.23, 16.71], [3.7, 3.25, 16.71], [2.3, 0.0, 17.7], [5.3, 6.36, 17.85], [3.0, 2.12, 18.83], [3.0, 6.36, 18.83], [5.3, 1.13, 18.83], [0.7, 3.11, 18.83], [0.7, 6.36, 19.82], [3.7, 4.24, 19.97], [0.0, 0.0, 20.95], [0.0, 4.24, 20.95], [2.3, 0.99, 20.95], [3.7, 7.49, 20.95], [2.3, 4.24, 21.94], [5.3, 2.12, 22.09], [3.0, 6.36, 23.07], [3.0, 2.12, 23.07], [5.3, 5.37, 23.07], [0.7, 7.35, 23.07], [0.7, 2.12, 24.06], [3.7, 0.0, 24.21], [5.99, 4.27, 25.18], [5.99, 8.47, 25.2], [2.31, 5.26, 25.23], [3.7, 3.29, 25.15], [2.29, 8.43, 26.16], [5.33, 6.35, 26.45], [2.98, 2.11, 27.18], [2.98, 6.36, 27.45], [5.26, 1.12, 27.31], [0.67, 3.08, 27.21], [0.71, 6.19, 28.53], [3.75, 4.16, 28.48], [6.0, 8.47, 29.47], [0.02, 3.88, 29.38], [2.16, 1.08, 29.25], [3.74, 7.73, 29.51], [2.23, 3.32, 30.22], [1.79, 3.42, 48.78], [5.39, 7.61, 48.73], [3.79, 1.15, 47.6], [0.73, 1.3, 47.8], [0.73, 5.49, 47.71], [3.62, 3.41, 47.91], [3.95, 7.65, 47.5], [3.79, 5.67, 47.44], [2.08, 7.68, 46.9], [5.77, 3.25, 46.16], [4.96, 7.72, 45.83], [2.69, 3.34, 45.93], [1.06, 5.41, 44.92], [4.03, 5.44, 44.65], [4.06, 1.45, 44.66], [1.02, 7.63, 44.65], [1.06, 3.43, 44.7], [1.12, 1.46, 44.41], [5.55, 3.61, 43.39], [2.78, 7.4, 43.13], [2.36, 3.61, 43.16], [5.58, 7.41, 42.9], [4.09, 1.11, 41.94], [1.06, 1.26, 41.62], [1.07, 5.52, 41.62], [4.07, 3.39, 41.62], [4.07, 7.63, 41.62], [4.05, 5.67, 41.3], [2.55, 7.85, 40.34], [5.78, 3.16, 40.08], [5.36, 7.85, 40.11], [2.59, 3.17, 39.85], [1.09, 5.35, 38.89], [4.06, 5.5, 38.57], [4.07, 1.28, 38.57], [1.07, 7.63, 38.57], [1.07, 3.39, 38.57], [1.05, 1.43, 38.25], [5.55, 3.61, 37.28], [2.78, 7.4, 37.03], [2.36, 3.61, 37.06], [5.58, 7.41, 36.8], [4.1, 1.05, 35.71], [1.09, 1.1, 35.46], [1.09, 5.56, 35.47], [4.07, 3.36, 35.61], [4.08, 7.57, 35.49], [4.1, 5.59, 35.31], [2.59, 7.69, 34.19], [5.86, 3.22, 34.17], [5.4, 7.7, 33.96], [2.71, 3.29, 33.69], [1.09, 5.32, 32.72], [4.12, 5.41, 32.64], [4.12, 1.22, 32.6], [1.08, 7.61, 32.14], [1.04, 3.34, 32.62], [1.15, 1.35, 32.58], [5.43, 3.43, 31.41], [3.15, 7.3, 31.15]], "largest_force_eV_per_A": 0.031}, "notes_on_the_results": {"warnings": ["Alone, the slab of PtAs₂ has states deep in its gap, as a face that isn't fully reconstructed does. Its bare levels, the dipole and the work may therefore be far from a real surface's, and so may the line-up where the crystals hardly bond.", "Ba₂BiSbO₆'s bare levels, and so the dipole, are those of its partly filled plane, and may be far from a real surface's. So may the line-up, where the crystals hardly bond.", "The joined cell has next to no gap in r²SCAN, so the offsets depend on how the states there are filled.", "The comparison with measurements had no search of the whole zone, and took every spin–orbit shift from r²SCAN, so it doesn't test how the edges of PtAs₂ and Ba₂BiSbO₆ are found here."]}, "run_times": ["structure search with the learned potential PET-MAD and D3 (126 atoms): 394 s on 16 vCPUs (AMD EPYC).", "r²SCAN+rVV10 potentials and edges of a bulk crystal in our DFT code, 2 runs (10 to 12 atoms): 5 to 6 s each on 16 vCPUs (AMD EPYC).", "HSE06 band edges of a bulk crystal in our DFT code, 2 runs (10 to 12 atoms): 10 to 11 s each on 16 vCPUs (AMD EPYC, Intel Xeon).", "r²SCAN+rVV10 relaxation of a slab in our DFT code, 5 runs (60 to 126 atoms): 41 to 691 s each on 16 vCPUs (AMD EPYC, Intel Xeon).", "r²SCAN+rVV10 single point of a slab in our DFT code, 5 runs (60 to 126 atoms): 42 to 319 s each on 16 vCPUs (AMD EPYC, Intel Xeon).", "HSE06 band edges of PtAs₂, at listed points and over the zone, in our DFT code (12 atoms): 17 s on 16 vCPUs (AMD EPYC).", "HSE06 band edges of Ba₂BiSbO₆, at listed points and over the zone, in our DFT code (10 atoms): 13 s on 16 vCPUs (AMD EPYC).", "HSE06 band edges of Ba₂BiSbO₆ over the zone, without and with spin–orbit coupling, each started from r²SCAN, in our DFT code (10 atoms): 150 s on 16 vCPUs (Intel Xeon)."]}